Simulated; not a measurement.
{"formula": "Fr2RbLuF6", "space_group": "Fm-3m", "property": "relaxed structure and formation energy", "method": {"name": "r²SCAN", "program": "dft", "known_error": "On oxides and halides in our tests, it missed measured formation enthalpies by 0.07 eV per atom and volumes by 1% on average."}, "notes": ["A learned potential took the relaxation's first steps, and DFT finished it. No distortion of lower symmetry was looked for, except any that an order of spins or orbitals brings, so the crystal may be unstable against one.", "The values with spin–orbit coupling rest on a further run, with no atom moved. All the others leave it out.", "The hull is built from a list of measured and predicted phases of these elements, in the same method. Most of those were relaxed by a learned potential and then loosely by DFT, which in a few left the potential's cell as it was.", "Our list of phases has no other structure of this formula, so none was compared.", "Nearly all the compounds of Fr from which the hull is built are copies of like elements' compounds, so a missing competing phase is likelier than usual.", "r²SCAN puts Lu's filled 4f levels above fluorine's 2p band, so a fluoride's gap can be too narrow in r²SCAN. In our tests two Lu fluorides' gaps lay 1.2 to 1.3 eV under those with Y in place of Lu, against 0.2 to 0.3 in HSE06.", "Francium has no stable isotope, so this crystal is radioactive.", "The gap of a halide in r²SCAN is typically 25 to 35% too narrow, by our tests.", "With spin–orbit coupling a gap in r²SCAN is usually too narrow, so it needn't be nearer the real one than the gap without."], "structure": {"cell": {"a": 9.632}, "sites": [["Fr", "8c", 0.25, 0.25, 0.25], ["Rb", "4a", 0, 0, 0], ["Lu", "4b", 0.5, 0.5, 0.5], ["F", "24e", 0.2789, 0, 0]], "relaxed_in": "r²SCAN", "before_relaxation": {"source": "a guess, made by putting other elements into another crystal's structure, with its cell estimated from like compounds, by learned potentials and a fit to DFT's volumes", "space_group": "Fm-3m", "cell": {"a": 9.662}, "sites": [["Fr", "8c", 0.25, 0.25, 0.25], ["Rb", "4a", 0, 0, 0], ["Lu", "4b", 0.5, 0.5, 0.5], ["F", "24e", 0.2771, 0, 0]]}}, "values": {"formation_energy_eV_per_atom": -3.535, "energy_above_hull_meV_per_atom": 0, "band_gap_eV": 5.66, "gap_is_direct": true, "least_direct_gap_eV": 5.66, "density_g_per_cm3": 6.1, "volume_Å3_per_atom": 22.34, "magnetic_order": "none", "formation_energy_with_spin_orbit_eV_per_atom": -3.533, "band_gap_with_spin_orbit_eV": 5.02, "least_direct_gap_with_spin_orbit_eV": 5.02, "dimensions_of_bonding": 3, "is_polar": false, "nearest_neighbours_Å": {"Lu–F": 2.13, "Rb–F": 2.69, "Fr–F": 3.42}, "neighbours": {"Fr": "12 F at 3.42 Å [FrF₁₂ cuboctahedron]", "Rb": "6 F at 2.69 Å [RbF₆ octahedron]", "Lu": "6 F at 2.13 Å [LuF₆ octahedron]", "F": "1 Lu at 2.13 Å, 1 Rb at 2.69 Å and 4 Fr at 3.42 Å"}, "lowest_mixture_of_other_formulas": [{"formula": "Fr3LuF6", "space_group": "I4/m", "share_of_atoms": 0.667, "formation_energy_eV_per_atom": -3.493, "structure_is_by_analogy": true}, {"formula": "Rb3LuF6", "space_group": "C2/c", "share_of_atoms": 0.333, "formation_energy_eV_per_atom": -3.549, "structure_is_by_analogy": true}], "energy_above_that_mixture_meV_per_atom": -24}, "notes_on_the_results": {"notes": ["The formation energy is relative to bcc Fr (a calculated form, as the solid has never been made), bcc Rb, hcp Lu (ferromagnetic in r²SCAN, unlike the real metal; the moments lower that metal by about 25 meV per Lu atom) and F₂ molecules.", "The relaxed crystal is itself among the listed phases, one built by analogy with a form of Cs₂RbYF₆.", "No moments survive from a start with parallel spins.", "The band gap is direct, at Γ."]}, "run_times": {"relaxation_and_ground_state": ["The learned potential PET-MAD, first guess at the structure, which DFT may not use (10 atoms): 11 s on 4 vCPUs (AMD EPYC).", "r²SCAN single point, 3 runs (10 atoms): from 8 s (3×3×3 k-mesh) to 23 s (4×4×4 k-mesh, spin-polarised) on 4 vCPUs (Intel Xeon), summing to 46 s.", "r²SCAN relaxation (10 atoms, 4×4×4 k-mesh, 5 steps): 41 s on 4 vCPUs (Intel Xeon).", "r²SCAN single point with band energies, 2 runs (10 atoms, 4×4×4 k-mesh): 13 s (bands at 5 k-points) and 15 s (bands at 20 k-points) on 4 vCPUs (Intel Xeon).", "r²SCAN+SOC single point with band energies (10 atoms, 3×3×3 k-mesh, bands at 6 k-points): 53 s on 4 vCPUs (Intel Xeon).", "r²SCAN+SOC single point with band energies (10 atoms, 3×3×3 k-mesh, with a search for the band edges over many further k-points): 71 s on 16 vCPUs (Intel Xeon).", "Together these used 31 vCPU-minutes."]}}